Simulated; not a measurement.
{"what": "One Cl atom of 5 eV hits Si(100)-(2×1), with one Cl on each dimer atom, along the normal, as an ion from a plasma would", "aimed_at": "point 1 of an evenly scattered sequence", "series": "Other records change one of the energy, the projectile, the angle, the aim and the surface.", "method": "Born–Oppenheimer dynamics on r²SCAN forces from plane-wave PAW DFT in VASP, at a cutoff of 400 eV, with the PAW files Si_GW, H_GW and Cl_h, the Γ point, Gaussian smearing of 0.08 eV and no dipole correction. Our script moved the atoms by velocity Verlet, with a varying time step. The slab was relaxed in r²SCAN, to forces of 0.03 eV/Å, and starts at rest, with no thermal or zero-point motion. The Cl arrives as a neutral atom with 5 eV far from the surface, and stands for an ion that has been neutralised on its way in. It starts spin-polarised, and the total spin is free to change. The atoms at the slab's back are on weak springs, with friction and a mass of at least 16 daltons, so that they take up the shock as a deep solid would. Atoms over 6.1 Å to the side of the first contact have a weaker friction, which takes up what would have spread sideways, unless the projectile has touched them or they're off their sites. Spin-polarised states are tried as atoms come loose. They're also tried every 70 steps while a bond is broken. If a trial's state is lower, and the atom or group that gains the moment is loose, that gets the difference back as motion, having been pulled back by too high a state. Otherwise the difference is lost. Whatever comes clear of the slab is taken out of the cell, and its energy is corrected for the rest of its way by calculating it and the slab apart. The run ends 60 fs after the last atom had 1 eV or was on its way out, or at a limit of time or steps. It goes on for up to 510 fs after the hardest collision while a halogen, or a projectile heavier than He, is driven in and most of the energy is potential, since it may then rebound. If a bond has changed, an atom other than H is over 2 Å from its place, or the slab has gained or lost an atom, it's then relaxed with its back held, which is a sudden quench.", "surface": "The slab was cut from the bulk crystal, with 7 atomic layers and an H-capped back. The lowest 2 layers and their H are held. For this impact it was repeated sideways, to 2 times the area and thickened by 2.7 Å of its crystal. The cell is Si₁₄₄Cl₁₆H₃₂, over 236 Å², and 13.6 Å thick. Here only 64 atoms count as its back, and the rest are free.", "known_errors": "This is one trajectory, and no yield or mean. The first collision changes smoothly with the aim and the energy, but what leaves and what damage stays can change wholly with a shift of a few tenths of an Å, as a real surface's vibrations would bring. The surface is undamaged, where one under a plasma is soon disordered. The electrons stay in their ground state, so an ion's neutralisation energy and any heating of the electrons are left out. Along the part of its path that lies no more than 1 Å outside the slab, Lindhard and Scharff's formula puts the projectile's loss to them at 0.7 eV (15% of its energy), which is only a rough guide for so slow an atom. The usual cells' sizes and frictions were tested with the learned potential NEP89 and a ZBL repulsion, on 780 impacts of Ar at 25 to 75 eV on 13 surfaces, against cells of about 800 to 1,500 atoms, which for the amorphous ones were wider but no deeper. The projectile's fate was the same in 97%, and the energy that it kept differed by a mean 0.4% of the impact's. Where either cell lost an atom off its top, both lost as many in about 70%. The counts of broken bonds differed by 28% of their mean. This sort of impact hasn't been checked against measurements.", "depths": "Depths count down from the host's top, which is the highest atom of its own elements in the slab at rest, outside any loose molecule, and are negative above that. Bonds are judged by distance.", "first_atoms_near_the_line_of_flight_in_r²SCAN": [{"atom": "Si", "depth_Å": 1.21, "off_the_line_by_Å": 1.91, "bonded_to": "4 Si", "its_shortest_bond_Å": 2.35}, {"atom": "Si", "depth_Å": 2.45, "off_the_line_by_Å": 0.14, "bonded_to": "4 Si", "its_shortest_bond_Å": 2.37}, {"atom": "Si", "depth_Å": 3.84, "off_the_line_by_Å": 1.84, "bonded_to": "4 Si", "its_shortest_bond_Å": 2.37}, {"atom": "Si", "depth_Å": 6.65, "off_the_line_by_Å": 1.81, "bonded_to": "4 Si", "its_shortest_bond_Å": 2.34}], "outcome_in_r²SCAN": "The Cl stays, and once relaxed lies 0.9 Å above the host's top, bonded to 1 Si (2.13 Å). Nothing leaves within 312 fs. Once relaxed, atoms of the slab that have moved by over 1 Å: none. The furthest move is 0.69 Å. Bonds between its remaining atoms that are broken: 1 Si–Si. New ones: none.", "the_trajectory_in_r²SCAN": {"fs": 312, "steps": 127, "the_projectile's_greatest_depth_Å": 1.48, "its_closest_approaches_Å": {"Cl": 2.62, "Si": 1.94}, "greatest_kinetic_energy_of_one_of_the_slab's_atoms_eV": {"Si": {"in_the_trajectory": 0.77, "from_a_head-on_collision_of_two_free_atoms": 4.93}, "Cl": {"in_the_trajectory": 0.23, "from_a_head-on_collision_of_two_free_atoms": 5.0}}, "where_the_energy_is_at_the_end_eV": {"the_motion_of_all_that_left": 0.0, "the_motion_of_all_that_stayed": 2.69, "potential_energy": 1.69, "taken_up_by_friction": 0.63, "lost_in_changes_of_electronic_state": 0.0, "lost_by_the_total's_error": -0.01}, "some_steps": {"columns": ["fs", "the projectile's depth, Å", "its kinetic energy, eV", "its nearest atom, Å", "the slab's kinetic energy, eV", "the potential energy, eV"], "rows": [[1.3, -4.57, 5.28, "Cl 3.69", 0.0, -0.28], [13.0, -3.94, 5.27, "Cl 3.28", 0.01, -0.26], [24.9, -3.31, 4.99, "Cl 2.93", 0.01, -0.01], [37.2, -2.68, 4.58, "Cl 2.70", 0.04, 0.38], [50.0, -2.05, 4.35, "Cl 2.62", 0.2, 0.46], [62.9, -1.42, 4.51, "Cl 2.74", 0.44, 0.07], [75.3, -0.79, 5.19, "Si 2.77", 0.67, -0.84], [87.1, -0.16, 4.79, "Si 2.33", 0.69, -0.48], [101.7, 0.44, 1.62, "Si 2.09", 1.01, 2.37], [104.7, 0.52, 1.09, "Si 2.09", 1.35, 2.54], [182.7, 1.23, 0.39, "Si 2.10", 2.06, 2.47], [224.7, 1.48, 0.1, "Si 1.96", 2.61, 2.08], [299.7, 0.28, 0.68, "Si 2.15", 2.0, 1.78]]}}, "the_hardest_collision": {"about": "The step with the greatest force on the projectile, before anything had left. Its potential energy counts from the slab at rest and the projectile far away, and is a single point in each method on r²SCAN's structures. ", "fs": 101.7, "depth_Å": 0.44, "nearest_atom": "Si", "distance_Å": 2.09, "r²SCAN_force_eV_per_Å": 6.6, "the_projectile's_kinetic_energy_eV": 1.62, "potential_energy_eV": {"r²SCAN": 2.38, "r²SCAN+rVV10": 2.16, "PBEsol": 1.53, "RPBE": 2.92}, "the_methods'_spread": "1.39 eV, which is 28% of the impact's energy"}, "afterwards": {"about": "The slab was relaxed in r²SCAN to forces of 0.04 eV/Å, which can leave a few tenths of an eV of strain. The lasting energy is that of this slab over the untouched slab's and the free projectile's. The other methods' are single points on r²SCAN's structures. One k-point couples the damage to its periodic images, so each method's value includes +0.12 eV, by which a shifted 2×2 mesh changes r²SCAN's on the same structures.", "lasting_energy_eV (negative is downhill)": {"r²SCAN": -1.34, "r²SCAN+rVV10": -1.55, "PBEsol": -1.74, "RPBE": -0.7}, "methods_on_its_sign": "they agree", "net_moment_before_and_after_μB": [0.0, 1.0], "the_projectile's_place": "0.03 -0.15 0.94"}, "starting_structure": {"about": "36 atoms at and beneath the first contact, relaxed in r²SCAN. All places are in Cartesian Å, with x and y from the aim, and z from the host's top. The line of flight crosses x = y = 0 at z = 3.93.", "cell": [[10.872, 10.872, 0.0], [-10.872, 10.872, 0.0], [0.0, 0.0, 27.6]], "r²SCAN_gap_on_these_k-points_eV": 1.22, "atoms": ["Cl -0.15 2.74 1.94", "Cl -2.87 0.03 1.94", "Cl 2.59 0.01 1.93", "Cl -0.13 -2.71 1.93", "Si -0.64 3.23 0.00", "Si -3.36 0.52 0.00", "Si 4.79 -2.20 0.00", "Si 2.08 -4.92 0.00", "Si 3.08 -0.49 0.00", "Si 0.37 -3.21 0.00", "Si -2.35 4.94 0.00", "Si -5.07 2.23 0.00", "Si -1.56 1.44 -1.21", "Si 1.16 4.16 -1.21", "Si -4.28 -1.28 -1.21", "Si 3.87 -4.00 -1.21", "Si 1.29 -1.41 -1.21", "Si 4.01 1.30 -1.21", "Si -1.43 -4.13 -1.21", "Si -4.15 4.02 -1.21", "Si -0.14 0.01 -2.45", "Si 2.58 2.73 -2.45", "Si -2.86 -2.70 -2.45", "Si 2.58 -2.71 -2.69", "Si -2.85 2.73 -2.69", "Si 5.30 0.01 -2.69", "Si 1.22 1.37 -3.84", "Si -1.49 -1.35 -3.84", "Si 3.94 -1.35 -4.02", "Si 1.23 -4.07 -4.02", "Si -1.49 4.08 -4.02", "Si -4.21 1.37 -4.02", "Si 2.56 0.04 -5.29", "Si -0.16 -2.68 -5.29", "Si -0.10 2.70 -5.29", "Si -2.82 -0.02 -5.29"]}, "run_times": ["r²SCAN relaxation in VASP (192 atoms): 1,309 s on 32 vCPUs (AMD EPYC).", "single points of a free atom or molecule in VASP, in several spin states (r²SCAN) (1 atoms): 28 s on 16 vCPUs (AMD EPYC).", "a leg of a r²SCAN trajectory in VASP, 7 runs (193 atoms): 859 to 9,341 s each on 32 vCPUs (AMD EPYC, Intel Xeon).", "r²SCAN relaxation in VASP, after an impact (193 atoms): 4,064 s on 32 vCPUs (AMD EPYC).", "single points in VASP (r²SCAN, r²SCAN+rVV10, PBEsol, RPBE), 3 runs (192 to 193 atoms): 635 to 904 s each on 32 vCPUs (AMD EPYC, Intel Xeon).", "single points of a free atom or molecule in VASP, in several spin states (r²SCAN, r²SCAN+rVV10, PBEsol, RPBE) (1 atoms): 68 s on 16 vCPUs (AMD EPYC).", "single point in VASP (r²SCAN), 2 runs (192 to 193 atoms): 911 to 2,015 s each on 32 vCPUs (Intel Xeon).", "r²SCAN single point in VASP, with Bader's charges by critic2 (192 atoms): 836 s on 32 vCPUs (Intel Xeon)."]}